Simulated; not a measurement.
{"formula": "Cs2CeGe3O9", "space_group": "P6_3/m", "property": "effective masses", "method": {"name": "r²SCAN without spin–orbit coupling or phonons, as the bare bands' conductivity masses, averaged over each edge's carriers at 300 K", "program": "The DFT code and BoltzTraP2 26.3.1"}, "notes": ["A carrier's mass is the harmonic mean over directions.", "The distance to the next band is the least at one k-point, among the states within 0.1 eV of the edge.", "A density-of-states mass gives the effective density of states at 300 K, and can lie under the conductivity mass where a band isn't parabolic.", "Values are capped at 50 mₑ. A heavier mass is only rough, and the interpolation's noise can make it far too light.", "The remaining notes are on the crystal's structure and ground state.", "The gap in r²SCAN is typically 20 to 30% too narrow, by our tests."], "caution": "Some of these results are doubtful; see the notes after them.", "structure": {"cell": {"a": 7.529, "c": 11.065}, "sites": [["Cs", "4f", "1/3", "2/3", 0.0593], ["Ce", "2b", 0, 0, 0], ["Ge", "6h", 0.3872, 0.1368, 0.25], ["O", "6h", 0.4901, 0.4062, 0.25], ["O", "12i", 0.0334, 0.7747, 0.6163]], "relaxed_in": "r²SCAN", "starting_structure": "a guess, made by putting other elements into another crystal's structure, and relaxing or resizing it with learned potentials"}, "values": {"electron_mass_mₑ": "over 50", "electron_masses_by_direction_mₑ": {"in the ab plane": "over 50", "along c": "over 50"}, "electron_density_of_states_mass_mₑ": 39, "effective_density_of_conduction_states_at_300_K_per_cm3": 6e+21, "conduction_bottom_at": "M", "distance_to_the_next_conduction_band_eV": 0.0, "hole_mass_mₑ": 5.7, "hole_masses_by_direction_mₑ": {"in the ab plane": 18, "along c": 2.4}, "hole_density_of_states_mass_mₑ": 14, "effective_density_of_valence_states_at_300_K_per_cm3": 1.3e+21, "valence_top_at": "K", "distance_to_the_next_valence_band_eV": 0.0}, "ground_state": {"method": "r²SCAN", "program": "dft", "energy_above_hull_meV_per_atom": 0, "magnetic_order": "none"}, "notes_on_the_results": {"notes": ["The conduction band comes within 0.02 eV of its bottom at K too.", "Electrons, whose edge lies at M: over 100000 mₑ in the ab plane and 470 along c, with a harmonic mean of 1400. Their band comes within 0.02 eV of that edge at K, where the gap counts as direct. Their density-of-states mass, with all bands and valleys, is 38.5 mₑ. At the edge's own wavevector, the next band lies 0.01 eV higher. Among the states within 0.1 eV of the edge, that vertical distance falls to zero.", "HSE06 puts the valence top at M, so the holes' masses may differ from these.", "The conduction band may be cerium's 4f, which r²SCAN misplaces.", "A check of the slopes at some points suggests that the interpolation makes the electrons about 7% too light."], "on_the_method": {"known_error": "We have no test on bands as narrow as its electrons' and holes', whose masses depend strongly on the functional, and whose real carriers often hop as small polarons."}}, "run_times": {"this_property": ["r²SCAN single point with band energies, 5 runs (30 atoms, 18 k-points): from 15 s (bands at 24 k-points) to 98 s (bands at 320 k-points) on 16 vCPUs, summing to 4.7 min.", "r²SCAN single point with band energies (30 atoms, 18 k-points, bands at 2 k-points): 34 s on 4 vCPUs (Intel Xeon).", "BoltzTraP2, band interpolation and Boltzmann transport (30 atoms, 22 bands, 309 irreducible k-points): 6 s on 4 vCPUs (AMD EPYC).", "Together these used 77 vCPU-minutes."]}}